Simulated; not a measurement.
{"formula": "Y3MgNi14", "space_group": "R3m", "property": "plasma frequency and Fermi velocity", "method": {"name": "r²SCAN", "program": "The DFT code and BoltzTraP2 26.3.1", "known_error": "In our tests on 28 metals, its plasma frequencies missed the measured ones by 13% in the median and were mostly too high, most of all in the magnets Fe and FeSn, at 1.7 and 2.6 times the measured."}, "notes": ["BoltzTraP2 interpolated the bands from 713 irreducible k-points. The sums over the Fermi surface are at 300 K, without spin–orbit coupling. The plasma frequency is Drude's, unscreened. All electrons are taken to have one mean free path λ, which isn't calculated. Correlations that make electrons heavier are left out.", "These are the figures of the magnetic order that is given, and can change much with that order."], "caution": "The crystal's structure or ground state is in some doubt; see the notes after the results.", "structure": {"cell": {"a": 4.86, "c": 35.54}, "sites": [["Y", "3a", 0, 0, 0], ["Y", "3a", 0, 0, 0.0997], ["Y", "3a", 0, 0, 0.2054], ["Mg", "3a", 0, 0, 0.2978], ["Ni", "3a", 0, 0, 0.4285], ["Ni", "3a", 0, 0, 0.539], ["Ni", "3a", 0, 0, 0.6501], ["Ni", "3a", 0, 0, 0.7617], ["Ni", "3a", 0, 0, 0.8727], ["Ni", "9b", 0.1657, 0.8343, 0.3737], ["Ni", "9b", 0.1668, 0.8332, 0.4841], ["Ni", "9b", 0.1668, 0.8332, 0.5944]], "relaxed_in": "r²SCAN", "starting_structure": "a guess, made by putting other elements into another crystal's structure, and relaxing or resizing it with learned potentials"}, "values": {"plasma_frequency_eV": 2.94, "rms_fermi_velocity_1e5_m_per_s": 2.35, "resistivity_times_mean_free_path_1e-16_ohm_m2": 15.4, "lowest_plasma_frequency_eV": 2.41, "highest_plasma_frequency_eV": 3.17, "resistivity_times_mean_free_path_along_best_axis_1e-16_ohm_m2": 13.5, "resistivity_times_mean_free_path_along_worst_axis_1e-16_ohm_m2": 21.3, "spin_polarisation_of_current_percent": 19}, "ground_state": {"method": "r²SCAN", "program": "dft", "energy_above_hull_meV_per_atom": 3, "magnetic_order": "ferromagnetic", "kind_of_order_is_decided_in_this_method": false}, "notes_on_the_results": {"notes": ["The plasma frequency is 3.17 eV in the ab plane and 2.41 along c, with a root mean square of 2.94.", "The resistivity times λ is 13.5 × 10⁻¹⁶ Ω m² in the ab plane and 21.3 along c, with a harmonic mean of 15.4.", "The mean plasma frequency is 2.27 eV for the majority spin and 1.87 eV for the minority spin, which add in squares. In these sums the two spins have 0.22 and 0.59 states per eV and atom, with root-mean-square velocities of 3.49 and 1.75 × 10⁵ m/s. With one relaxation time, the current's spin polarisation is 19%, in favour of the majority spin.", "The remaining notes are on the crystal's structure and ground state.", "The magnetic order is undecided, since the lowest states are too close to rank with confidence. DFT often gives a metal weak moments that the real one lacks, so this one's may not be real."]}, "run_times": {"this_property": ["r²SCAN single point with band energies, 12 runs (18 atoms, 400 k-points, spin-polarised): from 49 s (bands at 48 k-points) to 3.8 min (bands at 160 k-points) on 16 vCPUs, summing to 21 min.", "BoltzTraP2, band interpolation and Boltzmann transport, 4 runs (18 atoms, 26 bands): from 6 s (48 irreducible k-points) to 11 s (713 irreducible k-points) on 4 vCPUs, summing to 32 s.", "Together these used 5.7 vCPU-hours."]}}